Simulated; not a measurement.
{"formula": "Cs2RbVO4", "space_group": "P2_1/m", "property": "band gap", "method": {"name": "HSE06, without phonons or spin–orbit coupling, but for the values that name the coupling", "program": "dft"}, "notes": ["HSE06's band edges were sought on its k-mesh, at points where the ground state's bands lie at or near their edges, and where its own levels pointed to a narrower gap. So a place that symmetry doesn't fix is usually taken from those bands, and is only rough.", "Coordinates of k are in the reciprocal axes of the conventional cell."], "structure": {"cell": {"a": 6.868, "b": 6.436, "c": 8.268, "beta": 90.98}, "sites": [["Cs", "2e", 0.0829, 0.25, 0.173], ["Cs", "2e", 0.6816, 0.25, 0.4913], ["Rb", "2e", 0.6083, 0.25, 0.9579], ["V", "2e", 0.1798, 0.25, 0.7254], ["O", "2e", 0.198, 0.25, 0.52], ["O", "2e", 0.9405, 0.25, 0.784], ["O", "4f", 0.2942, 0.0334, 0.8045]], "relaxed_in": "r²SCAN", "starting_structure": "a guess, made by putting other elements into another crystal's structure, and relaxing or resizing it with learned potentials"}, "values": {"band_gap_eV": 5.45, "gap_type": "indirect", "valence_top_at": "near k = (0.35, 0.34, −0.1)", "conduction_bottom_at": "zone-boundary point k = (0.5, 0, −0.5)", "least_direct_gap_eV": 5.5, "least_direct_gap_at": "zone-boundary point k = (0.5, 0, −0.5)", "band_gap_with_spin_orbit_eV": 5.45}, "ground_state": {"method": "r²SCAN", "program": "dft", "energy_above_hull_meV_per_atom": 4, "band_gap_eV": 4.33, "magnetic_order": "none"}, "notes_on_the_results": {"notes": ["Spin–orbit coupling doesn't change the gap in r²SCAN on this structure, and so is taken not to change HSE06's."], "on_the_method": {"known_error": "In our tests on 35 oxides of early transition metals to which it gave over 4 eV, HSE06's gap was always wider than the measured one, mostly an edge of absorption, by 1.0 eV on average."}}, "run_times": {"this_property": ["HSE06 single point with band energies (16 atoms, 18 k-points, bands at 9 k-points): 13 s on 16 vCPUs (AMD EPYC).", "r²SCAN+SOC single point with band energies (16 atoms, 36 k-points, with a search for the band edges over many further k-points): 22 s on 16 vCPUs (AMD EPYC).", "Together these used 9.3 vCPU-minutes.", "Of these, the runs added for a study of the band edges with spin–orbit coupling (methods run: r²SCAN+SOC) used 5.9 vCPU-minutes.", "A calculation may also rest on runs that weren't added for it."]}}